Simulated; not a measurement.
{"formula": "AgCo5S8", "space_group": "F-43m", "property": "Bader charges", "method": {"name": "r²SCAN, with Bader's analysis of the density", "program": "our DFT code", "known_error": "In our tests on over 100 crystals, our DFT code's and VASP's mean charges of an element differed by 0.01 e in the median, and by about 0.3 e at most, in perchlorates, where our DFT code's match a calculation with all the electrons."}, "notes": ["Sites are numbered by element in the order of the structure's list, and are given only where an element's atoms differ by 0.05 e or more.", "A Bader charge is not an oxidation state: in a salt it's usually smaller, and in an alloy it also counts how the atoms share the space.", "Our own script averages the atoms' charges, and gives any maximum of the density on a bond between two like atoms of a non-metal or metalloid to those atoms.", "Electrons between the atoms, as in an electride, count as an atom's unless the density has a maximum there.", "The remaining notes are on the crystal's structure and ground state.", "Without a U, r²SCAN can turn an insulating sulfide or selenide with moments into a metal, as r²SCAN did GaV₄S₈ in our tests, though most such metals had no gap in HSE06 either.", "r²SCAN can give a metal moments that are too large, or that the real one lacks, and can choose the wrong order."], "caution": "The crystal's structure or ground state is in some doubt; see the notes after the results.", "values": {"mean_charges_e": {"Ag": 0.45, "Co": 0.81, "S": -0.56}, "charges_of_unlike_sites_e": {"Co1": 0.87, "Co2": 0.79, "S1": -0.64, "S2": -0.48}, "mean_basin_volumes_Å3": {"Ag": 19.1, "Co": 10.0, "S": 18.9}}, "structure": {"cell": {"a": 9.583}, "sites": [["Ag", "4a", 0, 0, 0], ["Co", "4c", 0.25, 0.25, 0.25], ["Co", "16e", 0.6262, 0.6262, 0.6262], ["S", "16e", 0.3865, 0.3865, 0.3865], ["S", "16e", 0.8566, 0.8566, 0.8566]], "relaxed_in": "r²SCAN", "starting_structure": "a guess, made by putting other elements into a known structure and scaling its cell"}, "ground_state": {"method": "r²SCAN", "program": "our DFT code", "energy_above_hull_meV_per_atom": 20, "magnetic_order": "ferromagnetic"}, "notes_on_the_results": {"notes": ["The remaining notes are on the crystal's structure and ground state.", "The Co ions lie on a symmetry axis and, by a rough count from the net moment, may have their d level partly filled. Uniform strains that split it led to no clearly lower state, but no run started from a Jahn–Teller distortion that alternates from ion to ion. So r²SCAN could have missed a gap that needs such a distortion, or an order of the orbitals or charges."]}, "run_times": {"this_property": ["Our DFT code, r²SCAN single point with Bader charges (14 atoms, 8×8×8 k-mesh, spin-polarised): 31 s on 16 vCPUs (AMD EPYC)."]}}